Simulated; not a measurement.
{"series": "Local modes of v_Al–H_i(0) across hosts", "what_changes": "the host", "about": "These values are gathered from the members' own records, and the series may have further members that aren't given here. A pair of members is compared in the methods that have both. The methods disagree on it if two put it in opposite orders, each by more than any stated margin, and it's otherwise too close to tell if one is within that margin. Signs are counted likewise. A percentage is null where the mean size is within the margin. Agreement between methods doesn't show that they're right.", "quantities": [{"quantity": "the harmonic wavenumber of the highest local vibrational mode of the defect's light atoms and their neighbours, in cm⁻¹", "methods_and_checks": ["Plane-wave PAW DFT in VASP, by finite displacements, in cells of 64 to 224 sites. Each method relaxes the defect itself, on one fixed lattice. A mode counts as local only outside the host's phonon bands, so a defect with none may still vibrate faster than one whose mode lies in a gap between them. Another method's value is for the mode that is highest in r²SCAN, though it may not be that method's own highest. It's r²SCAN's value times their ratio, which may be from a smaller cell or fewer k-points. A small v is a vacancy. For modes of H, r²SCAN passed a check against 43 measured lines, mostly stretches, in Si, Ge, III–V and II–VI compounds and oxides. Taking the anharmonic fundamental where one is given, it was 3.3% off on average and 12% at worst, and its changes between defects in one host were 15% off, with the right sign in all 61 that were over 3%. Ten of those stretches have only a harmonic value, which was 5% too high on average. With the same anharmonic shifts, HSE06 was about 4% off (mostly too high), PBEsol 6% (mostly too low) and RPBE 3%."], "members": [{"member": "wurtzite AlN", "note": "In r²SCAN it lies 272% above the host's phonon bands. The light atom with the largest share is H (94%), which is nearest to N at 1.03 Å. Its spin is undecided.", "r²SCAN": 3344.0, "HSE06": 3364.0, "PBEsol": 3222.0, "RPBE": 3306.0}, {"member": "zinc-blende AlAs", "note": "In r²SCAN it lies 449% above the host's phonon bands. The light atom with the largest share is H (99%), which is nearest to As at 1.51 Å. Its spin is undecided.", "r²SCAN": 2218.0, "HSE06": 2226.0, "PBEsol": 2061.0, "RPBE": 2128.0}, {"member": "θ-Al₂O₃", "note": "In r²SCAN it lies 288% above the host's phonon bands. The light atom with the largest share is H (94%), which is nearest to O at 0.97 Å.", "r²SCAN": 3710.0, "HSE06": 3778.0}], "agreement": {"margin": 10.0, "all methods": {"on_each_member's_sign": {"agree": 3, "disagree": 0}, "on_each_pair's_order": {"agree": 3, "disagree": 0}}, "HSE06 against r²SCAN": {"on_each_member's_sign": {"agree": 3, "disagree": 0}, "on_each_pair's_order": {"agree": 3, "disagree": 0}, "mean_difference": 32.0, "mean_absolute_difference_as_percent_of_the_mean_size": 1.0, "mean_absolute_difference_in_changes_between_members_as_percent_of_their_mean_size": 4.0}, "PBEsol against r²SCAN": {"on_each_member's_sign": {"agree": 2, "disagree": 0}, "on_each_pair's_order": {"agree": 1, "disagree": 0}, "mean_difference": -140.0, "mean_absolute_difference_as_percent_of_the_mean_size": 5.0, "mean_absolute_difference_in_changes_between_members_as_percent_of_their_mean_size": 3.1}, "RPBE against r²SCAN": {"on_each_member's_sign": {"agree": 2, "disagree": 0}, "on_each_pair's_order": {"agree": 1, "disagree": 0}, "mean_difference": -64.0, "mean_absolute_difference_as_percent_of_the_mean_size": 2.3, "mean_absolute_difference_in_changes_between_members_as_percent_of_their_mean_size": 4.6}}}]}